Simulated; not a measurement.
{"series": "As at the grain boundaries of Cu (fcc)", "what_changes": "the boundary", "about": "These values are gathered from the members' own records, and the series may have further members that aren't given here. A pair of members is compared in the methods that have both. The methods disagree on it if two put it in opposite orders, each by more than any stated margin, and it's otherwise too close to tell if one is within that margin. Signs are counted likewise. A percentage is null where the mean size is within the margin. Agreement between methods doesn't show that they're right.", "quantities": [{"quantity": "segregation energy, in eV: the guest's lowest form at the boundary less its lowest in the bulk, so negative where it's bound", "methods_and_checks": ["r²SCAN relaxations, from a learned potential's search, with the other methods as single points on those structures, scaled to their own lattices. They're at 0 K, with one guest in a small periodic cell. In our tests on 14 cases in metals, twice the area moved the lowest segregation energy by 0.04 eV on average (6% of the mean size, and at most 0.20 eV), and the change in the work of separation by 0.05 eV on average (5% of the mean size, and at most 0.39 eV). Harder searches on other potentials found a form over 0.05 eV lower, in the bulk or at the boundary, in none of 40 random cases, and on the faces in 1 of 40. This sort missed its lab check, of segregation energies in metals. Differences between guests' enthalpies in one metal were off by 0.43 eV, or 139% of their measured size. The median of three of our higher-energy boundaries stood for a polycrystal. Ours is the lowest site's energy at 0 K, while a measurement is made hot, and averages over many sites."], "members": [{"member": "Σ3 (111)[1-10] symmetric tilt boundary", "r²SCAN": -0.02, "PBEsol": -0.02, "RPBE": -0.01}, {"member": "Σ5 (310)[001] symmetric tilt boundary", "r²SCAN": -0.65, "PBEsol": -0.6, "RPBE": -0.52}], "agreement": {"margin": 0.05, "all methods": {"on_each_member's_sign": {"agree": 1, "disagree": 0, "too_close_to_tell": 1}, "on_each_pair's_order": {"agree": 1, "disagree": 0}}, "PBEsol against r²SCAN": {"on_each_member's_sign": {"agree": 1, "disagree": 0, "too_close_to_tell": 1}, "on_each_pair's_order": {"agree": 1, "disagree": 0}, "mean_difference": 0.025, "mean_absolute_difference_as_percent_of_the_mean_size": 7.5, "mean_absolute_difference_in_changes_between_members_as_percent_of_their_mean_size": 7.9}, "RPBE against r²SCAN": {"on_each_member's_sign": {"agree": 1, "disagree": 0, "too_close_to_tell": 1}, "on_each_pair's_order": {"agree": 1, "disagree": 0}, "mean_difference": 0.07, "mean_absolute_difference_as_percent_of_the_mean_size": 20.9, "mean_absolute_difference_in_changes_between_members_as_percent_of_their_mean_size": 19.0}}}, {"quantity": "change in the ideal work of separation, in eV for each guest, when the boundary is parted into two free faces, with the guest in its lowest form on or just under either face", "methods_and_checks": ["r²SCAN relaxations, from a learned potential's search, with the other methods as single points on those structures, scaled to their own lattices. They're at 0 K, with one guest in a small periodic cell. In our tests on 14 cases in metals, twice the area moved the lowest segregation energy by 0.04 eV on average (6% of the mean size, and at most 0.20 eV), and the change in the work of separation by 0.05 eV on average (5% of the mean size, and at most 0.39 eV). Harder searches on other potentials found a form over 0.05 eV lower, in the bulk or at the boundary, in none of 40 random cases, and on the faces in 1 of 40. This sort passed its lab check, of the sign of a guest's effect on cohesion in metals. Most of those measurements are loose, and the size of the change is unchecked."], "members": [{"member": "Σ3 (111)[1-10] symmetric tilt boundary", "r²SCAN": -1.31, "PBEsol": -1.18, "RPBE": -1.02}, {"member": "Σ5 (310)[001] symmetric tilt boundary", "r²SCAN": -1.2, "PBEsol": -1.09, "RPBE": -0.96}], "agreement": {"margin": 0.05, "all methods": {"on_each_member's_sign": {"agree": 2, "disagree": 0}, "on_each_pair's_order": {"agree": 1, "disagree": 0}}, "PBEsol against r²SCAN": {"on_each_member's_sign": {"agree": 2, "disagree": 0}, "on_each_pair's_order": {"agree": 1, "disagree": 0}, "mean_difference": 0.12, "mean_absolute_difference_as_percent_of_the_mean_size": 9.6, "mean_absolute_difference_in_changes_between_members_as_percent_of_their_mean_size": 18.2}, "RPBE against r²SCAN": {"on_each_member's_sign": {"agree": 2, "disagree": 0}, "on_each_pair's_order": {"agree": 1, "disagree": 0}, "mean_difference": 0.265, "mean_absolute_difference_as_percent_of_the_mean_size": 21.1, "mean_absolute_difference_in_changes_between_members_as_percent_of_their_mean_size": 45.5}}}]}